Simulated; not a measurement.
{"series": "Wet etching by OH⁻, with 3 further water molecules: Si(GeH₃)–GeH₃, with H or OH on the centre", "what_changes": "the number of OH groups on the centre", "about": "These values are gathered from the members' own records, and the series may have further members that aren't given here. A pair of members is compared in the methods that have both. The methods disagree on it if two put it in opposite orders, each by more than any stated margin, and it's otherwise too close to tell if one is within that margin. Signs are counted likewise. A percentage is null where the mean size is within the margin. Agreement between methods doesn't show that they're right.", "quantities": [{"quantity": "the free-energy barrier at 25 °C, in kJ/mol, as the largest rise from the separate reactants, their complex or an intermediate", "methods_and_checks": ["Each cluster is a free molecule, whose name gives the bond that breaks after a dash, or as atoms 1 and 2 of its SMILES, and one step's rate isn't a film's etch rate. The functionals' values are def2-TZVPD single points by PySCF 2.15.1, in SMD water unless another continuum is named, on B3LYP-D4's structures, which a learned potential proposed, and with B3LYP-D4's vibrations. Any CCSD(T) is Psi4 1.11's DLPNO, with MP2's correction to the basis limit and ωB97M-V's solvation. The separate reactants are the cluster alone, and the etchant with its waters, each at 1 mol/L but for water, which is pure. Every method's barrier is along the path whose top is the lowest found by ωB97M-V, though it may start from a minimum beside that path, and every method's highest free energy is on that same path, which needn't be the lowest by the other methods. These calculations missed their check against measurements. ωB97M-V's barriers are 13 kJ/mol (17%) off on average for molecules in water, and order 49 of 53 clearly different pairs rightly, but its differences are about as far off as the measured ones are large. Against films' etch rates it's 27 kJ/mol (30%) off for Si, Ge and their compounds, and 44 (54%) too low for metals' oxides. It orders only 24 of 35 clear pairs of films rightly, and wrongly makes nitride faster than silica in dilute HF, and Ge slower than Si in H₂O₂.", "Water's own path also runs in such a bath, so a barrier above water's doesn't mean that this etchant slows the step."], "members": [{"member": "SiH₂(GeH₃)–GeH₃", "note": "Associative.", "ωB97M-V": 51.8, "PBE0-D3(BJ)": 55.9, "r²SCAN-D4": 51.5, "LC-ωPBE-D3(BJ)": 58.8, "CCSD(T)": 58.9, "ωB97M-V in C-PCM": 44.1}, {"member": "SiH(GeH₃)(OH)–GeH₃", "note": "Associative.", "ωB97M-V": 51.8, "PBE0-D3(BJ)": 59.0, "r²SCAN-D4": 53.6, "LC-ωPBE-D3(BJ)": 55.3, "CCSD(T)": 62.5, "ωB97M-V in C-PCM": 49.3}, {"member": "Si(GeH₃)(OH)₂–GeH₃", "note": "Associative.", "ωB97M-V": 49.2, "PBE0-D3(BJ)": 56.4, "r²SCAN-D4": 52.0, "LC-ωPBE-D3(BJ)": 52.6, "CCSD(T)": 55.8, "ωB97M-V in C-PCM": 44.4}], "agreement": {"margin": 4.0, "all methods": {"on_each_member's_sign": {"agree": 3, "disagree": 0}, "on_each_pair's_order": {"agree": 0, "disagree": 0, "too_close_to_tell": 3}}, "PBE0-D3(BJ) against ωB97M-V": {"on_each_member's_sign": {"agree": 3, "disagree": 0}, "on_each_pair's_order": {"agree": 0, "disagree": 0, "too_close_to_tell": 3}, "mean_difference": 6.17, "mean_absolute_difference_as_percent_of_the_mean_size": 12.1, "mean_absolute_difference_in_changes_between_members_as_percent_of_their_mean_size": null}, "r²SCAN-D4 against ωB97M-V": {"on_each_member's_sign": {"agree": 3, "disagree": 0}, "on_each_pair's_order": {"agree": 0, "disagree": 0, "too_close_to_tell": 3}, "mean_difference": 1.43, "mean_absolute_difference_as_percent_of_the_mean_size": 3.2, "mean_absolute_difference_in_changes_between_members_as_percent_of_their_mean_size": null}, "LC-ωPBE-D3(BJ) against ωB97M-V": {"on_each_member's_sign": {"agree": 3, "disagree": 0}, "on_each_pair's_order": {"agree": 0, "disagree": 0, "too_close_to_tell": 3}, "mean_difference": 4.63, "mean_absolute_difference_as_percent_of_the_mean_size": 9.1, "mean_absolute_difference_in_changes_between_members_as_percent_of_their_mean_size": null}, "CCSD(T) against ωB97M-V": {"on_each_member's_sign": {"agree": 3, "disagree": 0}, "on_each_pair's_order": {"agree": 0, "disagree": 0, "too_close_to_tell": 3}, "mean_difference": 8.13, "mean_absolute_difference_as_percent_of_the_mean_size": 16.0, "mean_absolute_difference_in_changes_between_members_as_percent_of_their_mean_size": null}, "ωB97M-V in C-PCM against ωB97M-V": {"on_each_member's_sign": {"agree": 3, "disagree": 0}, "on_each_pair's_order": {"agree": 0, "disagree": 0, "too_close_to_tell": 3}, "mean_difference": -5.0, "mean_absolute_difference_as_percent_of_the_mean_size": 9.8, "mean_absolute_difference_in_changes_between_members_as_percent_of_their_mean_size": null}}}, {"quantity": "the path's highest free energy above the separate reactants at 25 °C, in kJ/mol", "methods_and_checks": ["Each cluster is a free molecule, whose name gives the bond that breaks after a dash, or as atoms 1 and 2 of its SMILES, and one step's rate isn't a film's etch rate. The functionals' values are def2-TZVPD single points by PySCF 2.15.1, in SMD water unless another continuum is named, on B3LYP-D4's structures, which a learned potential proposed, and with B3LYP-D4's vibrations. Any CCSD(T) is Psi4 1.11's DLPNO, with MP2's correction to the basis limit and ωB97M-V's solvation. The separate reactants are the cluster alone, and the etchant with its waters, each at 1 mol/L but for water, which is pure. Every method's barrier is along the path whose top is the lowest found by ωB97M-V, though it may start from a minimum beside that path, and every method's highest free energy is on that same path, which needn't be the lowest by the other methods. These calculations missed their check against measurements. ωB97M-V's barriers are 13 kJ/mol (17%) off on average for molecules in water, and order 49 of 53 clearly different pairs rightly, but its differences are about as far off as the measured ones are large. Against films' etch rates it's 27 kJ/mol (30%) off for Si, Ge and their compounds, and 44 (54%) too low for metals' oxides. It orders only 24 of 35 clear pairs of films rightly, and wrongly makes nitride faster than silica in dilute HF, and Ge slower than Si in H₂O₂.", "Water's own path also runs in such a bath, so a barrier above water's doesn't mean that this etchant slows the step."], "members": [{"member": "SiH₂(GeH₃)–GeH₃", "ωB97M-V": 51.8, "PBE0-D3(BJ)": 55.9, "r²SCAN-D4": 51.5, "LC-ωPBE-D3(BJ)": 58.8, "CCSD(T)": 58.9, "ωB97M-V in C-PCM": 44.1}, {"member": "SiH(GeH₃)(OH)–GeH₃", "ωB97M-V": 37.3, "PBE0-D3(BJ)": 42.6, "r²SCAN-D4": 34.8, "LC-ωPBE-D3(BJ)": 44.9, "CCSD(T)": 43.4, "ωB97M-V in C-PCM": 31.9}, {"member": "Si(GeH₃)(OH)₂–GeH₃", "ωB97M-V": 37.7, "PBE0-D3(BJ)": 41.6, "r²SCAN-D4": 31.5, "LC-ωPBE-D3(BJ)": 48.3, "CCSD(T)": 42.8, "ωB97M-V in C-PCM": 26.1}], "agreement": {"margin": 4.0, "all methods": {"on_each_member's_sign": {"agree": 3, "disagree": 0}, "on_each_pair's_order": {"agree": 2, "disagree": 0, "too_close_to_tell": 1}}, "PBE0-D3(BJ) against ωB97M-V": {"on_each_member's_sign": {"agree": 3, "disagree": 0}, "on_each_pair's_order": {"agree": 2, "disagree": 0, "too_close_to_tell": 1}, "mean_difference": 4.43, "mean_absolute_difference_as_percent_of_the_mean_size": 10.5, "mean_absolute_difference_in_changes_between_members_as_percent_of_their_mean_size": 9.7}, "r²SCAN-D4 against ωB97M-V": {"on_each_member's_sign": {"agree": 3, "disagree": 0}, "on_each_pair's_order": {"agree": 2, "disagree": 0, "too_close_to_tell": 1}, "mean_difference": -3.0, "mean_absolute_difference_as_percent_of_the_mean_size": 7.1, "mean_absolute_difference_in_changes_between_members_as_percent_of_their_mean_size": 40.7}, "LC-ωPBE-D3(BJ) against ωB97M-V": {"on_each_member's_sign": {"agree": 3, "disagree": 0}, "on_each_pair's_order": {"agree": 2, "disagree": 0, "too_close_to_tell": 1}, "mean_difference": 8.4, "mean_absolute_difference_as_percent_of_the_mean_size": 19.9, "mean_absolute_difference_in_changes_between_members_as_percent_of_their_mean_size": 24.8}, "CCSD(T) against ωB97M-V": {"on_each_member's_sign": {"agree": 3, "disagree": 0}, "on_each_pair's_order": {"agree": 2, "disagree": 0, "too_close_to_tell": 1}, "mean_difference": 6.1, "mean_absolute_difference_as_percent_of_the_mean_size": 14.4, "mean_absolute_difference_in_changes_between_members_as_percent_of_their_mean_size": 13.8}, "ωB97M-V in C-PCM against ωB97M-V": {"on_each_member's_sign": {"agree": 3, "disagree": 0}, "on_each_pair's_order": {"agree": 2, "disagree": 0, "too_close_to_tell": 1}, "mean_difference": -8.23, "mean_absolute_difference_as_percent_of_the_mean_size": 19.5, "mean_absolute_difference_in_changes_between_members_as_percent_of_their_mean_size": 42.8}}}]}